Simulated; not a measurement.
{"series": "The (111) films of Mo (bcc)", "what_changes": "the thickness", "about": "These values are gathered from the members' own records, and the series may have further members that aren't given here. A pair of members is compared in the methods that have both. The methods disagree on it if two put it in opposite orders, each by more than any stated margin, and it's otherwise too close to tell if one is within that margin. Signs are counted likewise. A percentage is null where the mean size is within the margin. Agreement between methods doesn't show that they're right.", "quantities": [{"quantity": "the ballistic conductance per area along [10-1], in 1/(fΩ m²)", "methods_and_checks": [{"for": ["0.18 nm, of Mo2"], "about": "Plane-wave DFT in VASP, for perfect, free-standing cuts through the crystal, relaxed in r²SCAN in their shortest repeat, and scaled to each other method's lattice. Sizes are nominal. The ballistic conductance counts the open channels at 300 K, and isn't a resistivity. It hasn't been checked against measurements."}, {"for": ["0.46 nm, of Mo5", "0.73 nm, of Mo8", "0.91 nm, of Mo10", "1.18 nm, of Mo13", "1.37 nm, of Mo15", "1.82 nm, of Mo20", "2.28 nm, of Mo25", "3.00 nm, of Mo33"], "about": "Plane-wave DFT in VASP, for perfect, free-standing cuts through the crystal, relaxed in r²SCAN in their shortest repeat, and scaled to each other method's lattice. PBEsol+SOC has spin–orbit coupling. Sizes are nominal. The ballistic conductance counts the open channels at 300 K, and isn't a resistivity. It hasn't been checked against measurements."}], "members": [{"member": "0.18 nm, of Mo2", "note": "It has moments in r²SCAN, unlike the bulk in these runs. r²SCAN tends to overestimate a metal's moments, so they may be too large or spurious. In r²SCAN, PBEsol and RPBE it has a gap, so only thermal carriers conduct, and their number is very unsure, as these functionals usually underestimate gaps. The work function is then counted from within that gap.", "r²SCAN": 0.0, "PBEsol": 0.0, "RPBE": 0.0}, {"member": "0.46 nm, of Mo5", "note": "In r²SCAN, PBEsol, RPBE and PBEsol+SOC the conductance changes by over half within 0.1 eV of the chemical potential, so a small error in the levels would move it much.", "r²SCAN": 0.23, "PBEsol": 0.276, "RPBE": 0.249, "PBEsol+SOC": 0.272}, {"member": "0.73 nm, of Mo8", "r²SCAN": 0.795, "PBEsol": 0.78, "RPBE": 0.766, "PBEsol+SOC": 0.768}, {"member": "0.91 nm, of Mo10", "r²SCAN": 0.544, "PBEsol": 0.6, "RPBE": 0.557, "PBEsol+SOC": 0.575}, {"member": "1.18 nm, of Mo13", "r²SCAN": 0.491, "PBEsol": 0.527, "RPBE": 0.505, "PBEsol+SOC": 0.512}, {"member": "1.37 nm, of Mo15", "r²SCAN": 0.462, "PBEsol": 0.525, "RPBE": 0.492, "PBEsol+SOC": 0.499}, {"member": "1.82 nm, of Mo20", "r²SCAN": 0.39, "PBEsol": 0.418, "RPBE": 0.402, "PBEsol+SOC": 0.398}, {"member": "2.28 nm, of Mo25", "r²SCAN": 0.479, "PBEsol": 0.533, "RPBE": 0.484, "PBEsol+SOC": 0.505}, {"member": "3.00 nm, of Mo33", "r²SCAN": 0.493, "PBEsol": 0.536, "RPBE": 0.494, "PBEsol+SOC": 0.504}], "agreement": {"margin": 0.03, "all methods": {"on_each_member's_sign": {"agree": 8, "disagree": 0, "too_close_to_tell": 1}, "on_each_pair's_order": {"agree": 30, "disagree": 0, "too_close_to_tell": 6}}, "PBEsol against r²SCAN": {"on_each_member's_sign": {"agree": 8, "disagree": 0, "too_close_to_tell": 1}, "on_each_pair's_order": {"agree": 30, "disagree": 0, "too_close_to_tell": 6}, "mean_difference": 0.0346, "mean_absolute_difference_as_percent_of_the_mean_size": 8.8, "mean_absolute_difference_in_changes_between_members_as_percent_of_their_mean_size": 12.4}, "RPBE against r²SCAN": {"on_each_member's_sign": {"agree": 8, "disagree": 0, "too_close_to_tell": 1}, "on_each_pair's_order": {"agree": 30, "disagree": 0, "too_close_to_tell": 6}, "mean_difference": 0.00722, "mean_absolute_difference_as_percent_of_the_mean_size": 3.2, "mean_absolute_difference_in_changes_between_members_as_percent_of_their_mean_size": 7.5}, "PBEsol+SOC against r²SCAN": {"on_each_member's_sign": {"agree": 8, "disagree": 0}, "on_each_pair's_order": {"agree": 22, "disagree": 0, "too_close_to_tell": 6}, "mean_difference": 0.0186, "mean_absolute_difference_as_percent_of_the_mean_size": 5.2, "mean_absolute_difference_in_changes_between_members_as_percent_of_their_mean_size": 14.3}}}, {"quantity": "the ballistic conductance per area along [1-21], in 1/(fΩ m²)", "methods_and_checks": [{"for": ["0.18 nm, of Mo2"], "about": "Plane-wave DFT in VASP, for perfect, free-standing cuts through the crystal, relaxed in r²SCAN in their shortest repeat, and scaled to each other method's lattice. Sizes are nominal. The ballistic conductance counts the open channels at 300 K, and isn't a resistivity. It hasn't been checked against measurements."}, {"for": ["0.46 nm, of Mo5", "0.73 nm, of Mo8", "0.91 nm, of Mo10", "1.18 nm, of Mo13", "1.37 nm, of Mo15", "1.82 nm, of Mo20", "2.28 nm, of Mo25", "3.00 nm, of Mo33"], "about": "Plane-wave DFT in VASP, for perfect, free-standing cuts through the crystal, relaxed in r²SCAN in their shortest repeat, and scaled to each other method's lattice. PBEsol+SOC has spin–orbit coupling. Sizes are nominal. The ballistic conductance counts the open channels at 300 K, and isn't a resistivity. It hasn't been checked against measurements."}], "members": [{"member": "0.18 nm, of Mo2", "note": "It has moments in r²SCAN, unlike the bulk in these runs. r²SCAN tends to overestimate a metal's moments, so they may be too large or spurious. In r²SCAN, PBEsol and RPBE it has a gap, so only thermal carriers conduct, and their number is very unsure, as these functionals usually underestimate gaps. The work function is then counted from within that gap.", "r²SCAN": 0.0, "PBEsol": 0.0, "RPBE": 0.0}, {"member": "0.46 nm, of Mo5", "note": "In r²SCAN, PBEsol, RPBE and PBEsol+SOC the conductance changes by over half within 0.1 eV of the chemical potential, so a small error in the levels would move it much.", "r²SCAN": 0.226, "PBEsol": 0.268, "RPBE": 0.243, "PBEsol+SOC": 0.264}, {"member": "0.73 nm, of Mo8", "r²SCAN": 0.811, "PBEsol": 0.796, "RPBE": 0.78, "PBEsol+SOC": 0.781}, {"member": "0.91 nm, of Mo10", "r²SCAN": 0.565, "PBEsol": 0.625, "RPBE": 0.58, "PBEsol+SOC": 0.599}, {"member": "1.18 nm, of Mo13", "r²SCAN": 0.489, "PBEsol": 0.523, "RPBE": 0.502, "PBEsol+SOC": 0.51}, {"member": "1.37 nm, of Mo15", "r²SCAN": 0.462, "PBEsol": 0.529, "RPBE": 0.495, "PBEsol+SOC": 0.502}, {"member": "1.82 nm, of Mo20", "r²SCAN": 0.39, "PBEsol": 0.415, "RPBE": 0.395, "PBEsol+SOC": 0.393}, {"member": "2.28 nm, of Mo25", "r²SCAN": 0.475, "PBEsol": 0.524, "RPBE": 0.485, "PBEsol+SOC": 0.499}, {"member": "3.00 nm, of Mo33", "r²SCAN": 0.491, "PBEsol": 0.535, "RPBE": 0.497, "PBEsol+SOC": 0.506}], "agreement": {"margin": 0.04, "all methods": {"on_each_member's_sign": {"agree": 8, "disagree": 0, "too_close_to_tell": 1}, "on_each_pair's_order": {"agree": 30, "disagree": 0, "too_close_to_tell": 6}}, "PBEsol against r²SCAN": {"on_each_member's_sign": {"agree": 8, "disagree": 0, "too_close_to_tell": 1}, "on_each_pair's_order": {"agree": 30, "disagree": 0, "too_close_to_tell": 6}, "mean_difference": 0.034, "mean_absolute_difference_as_percent_of_the_mean_size": 8.6, "mean_absolute_difference_in_changes_between_members_as_percent_of_their_mean_size": 12.6}, "RPBE against r²SCAN": {"on_each_member's_sign": {"agree": 8, "disagree": 0, "too_close_to_tell": 1}, "on_each_pair's_order": {"agree": 30, "disagree": 0, "too_close_to_tell": 6}, "mean_difference": 0.00756, "mean_absolute_difference_as_percent_of_the_mean_size": 3.3, "mean_absolute_difference_in_changes_between_members_as_percent_of_their_mean_size": 7.4}, "PBEsol+SOC against r²SCAN": {"on_each_member's_sign": {"agree": 8, "disagree": 0}, "on_each_pair's_order": {"agree": 22, "disagree": 0, "too_close_to_tell": 6}, "mean_difference": 0.0181, "mean_absolute_difference_as_percent_of_the_mean_size": 5.2, "mean_absolute_difference_in_changes_between_members_as_percent_of_their_mean_size": 14.3}}}, {"quantity": "the excess energy over the bulk and any surplus element, for the nominal surface, as a mean of both faces, in J/m²", "methods_and_checks": [{"for": ["0.18 nm, of Mo2"], "about": "Plane-wave DFT in VASP, for perfect, free-standing cuts through the crystal, relaxed in r²SCAN in their shortest repeat, and scaled to each other method's lattice. Sizes are nominal. The ballistic conductance counts the open channels at 300 K, and isn't a resistivity. It hasn't been checked against measurements."}, {"for": ["0.46 nm, of Mo5", "0.73 nm, of Mo8", "0.91 nm, of Mo10", "1.18 nm, of Mo13", "1.37 nm, of Mo15", "1.82 nm, of Mo20", "2.28 nm, of Mo25", "3.00 nm, of Mo33"], "about": "Plane-wave DFT in VASP, for perfect, free-standing cuts through the crystal, relaxed in r²SCAN in their shortest repeat, and scaled to each other method's lattice. PBEsol+SOC has spin–orbit coupling. Sizes are nominal. The ballistic conductance counts the open channels at 300 K, and isn't a resistivity. It hasn't been checked against measurements."}], "members": [{"member": "0.18 nm, of Mo2", "note": "It has moments in r²SCAN, unlike the bulk in these runs. r²SCAN tends to overestimate a metal's moments, so they may be too large or spurious. In r²SCAN, PBEsol and RPBE it has a gap, so only thermal carriers conduct, and their number is very unsure, as these functionals usually underestimate gaps. The work function is then counted from within that gap.", "r²SCAN": 3.14, "PBEsol": 3.65, "RPBE": 2.94}, {"member": "0.46 nm, of Mo5", "note": "In r²SCAN, PBEsol, RPBE and PBEsol+SOC the conductance changes by over half within 0.1 eV of the chemical potential, so a small error in the levels would move it much.", "r²SCAN": 3.17, "PBEsol": 3.32, "RPBE": 2.78}, {"member": "0.73 nm, of Mo8", "r²SCAN": 3.33, "PBEsol": 3.47, "RPBE": 2.92}, {"member": "0.91 nm, of Mo10", "r²SCAN": 3.26, "PBEsol": 3.38, "RPBE": 2.84}, {"member": "1.18 nm, of Mo13", "r²SCAN": 3.23, "PBEsol": 3.36, "RPBE": 2.82}, {"member": "1.37 nm, of Mo15", "r²SCAN": 3.25, "PBEsol": 3.37, "RPBE": 2.84}, {"member": "1.82 nm, of Mo20", "r²SCAN": 3.22, "PBEsol": 3.35, "RPBE": 2.8}, {"member": "2.28 nm, of Mo25", "r²SCAN": 3.22, "PBEsol": 3.35, "RPBE": 2.81}, {"member": "3.00 nm, of Mo33", "r²SCAN": 3.23, "PBEsol": 3.36, "RPBE": 2.81}], "agreement": {"margin": 0.03, "all methods": {"on_each_member's_sign": {"agree": 9, "disagree": 0}, "on_each_pair's_order": {"agree": 10, "disagree": 7, "too_close_to_tell": 19}}, "PBEsol against r²SCAN": {"on_each_member's_sign": {"agree": 9, "disagree": 0}, "on_each_pair's_order": {"agree": 11, "disagree": 7, "too_close_to_tell": 18}, "mean_difference": 0.173, "mean_absolute_difference_as_percent_of_the_mean_size": 5.4, "mean_absolute_difference_in_changes_between_members_as_percent_of_their_mean_size": 151.8}, "RPBE against r²SCAN": {"on_each_member's_sign": {"agree": 9, "disagree": 0}, "on_each_pair's_order": {"agree": 11, "disagree": 6, "too_close_to_tell": 19}, "mean_difference": -0.388, "mean_absolute_difference_as_percent_of_the_mean_size": 12.0, "mean_absolute_difference_in_changes_between_members_as_percent_of_their_mean_size": 90.0}}}]}